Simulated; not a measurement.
{"title": "Ordered monolayers of R–PO(OH)₂ (R = phenyl) on bare W(110)", "method": "Plane-wave PAW DFT in VASP 6.6.1, at 0 K with no vibrations. rev-vdW-DF2 relaxed the structures, and r²SCAN+rVV10, optB88-vdW and BEEF-vdW are single points on those. The three vdW-DFs use VASP's recommended PAW datasets at 500 eV, and r²SCAN+rVV10 harder ones at 600 eV. The single points have real-space projectors, a dipole correction and on a metal a finer mesh of k-points than the relaxations. Smearing is Gaussian, of 0.15 eV on a metal and otherwise 0.03, and energies are extrapolated to none. At each density, rigid molecules with extended chains were packed from random starts, the learned potential PET-MAD-S with D3 relaxed and varied the best of those, and DFT relaxed the lowest few. The free molecule is the lowest of up to four conformers, with its chain extended. A second search on the potential began from the lowest arrangements of the heads and their protons that it had found with ethyl tails. Further searches started with a ring lying flat on the face, and at each density also with an upright molecule beside it. That one was free to leave the face.", "known_errors": "This kind of calculation missed our marks against measured monolayers, each of which was compared at its measured density, or else at the one with the lowest energy per molecule. For 33 layers the change of work function was off by 0.5 to 0.6 eV (69 to 87%, by the functional), mostly too negative, which is about as poor as guessing one value. Only 8 of those were measured from a clean face, and there rev-vdW-DF2 was off by 0.4 eV (56%). The tilts of 22 were off by 23° (109%), mostly too large. The thicknesses of 13 were off by 18%, and the densities of 18 by 19%, both mostly too small. The energies are unchecked. A second, harder search of 55 random layers found a packing over 0.1 eV lower for 3 of them, by up to 0.3 eV (16%). It moved their changes of work function, which depend strongly on the packing, by about 0.14 eV (12%) on average, and by up to 1.6 eV. Finer k-points moved 16 layers' energies by at most 0.02 eV (0.3% on average). The layer is a perfect crystal with at most three molecules in its cell, on a flat face. So small a cell can space the heads unevenly, which overstates a layer's crowding. A real layer has disordered chains, domains and pinholes, and may rebuild the face, as thiolates do on Cu, Ag and Au by binding adatoms. The search started from the stated form of the head, with acidic protons free to move, so another form may be lower. No barrier to forming the layer, or to its falling apart, was calculated. The energies leave out the entropy that a gas loses on binding, and any solvent, so they don't by themselves say which density forms. ", "face": {"name": "bare W(110)", "made": "The slab was cut from the bulk crystal, with 4 atomic layers. The lowest 2 are held at the bulk's places. It keeps the lattice constants of r²SCAN+rVV10, and was relaxed again in each layer's own cell."}, "molecule": {"formula": "C₆H₇O₃P", "smiles": "OP(=O)(O)c1ccccc1", "R": "phenyl"}, "equation": "R–PO(OH)₂ → RPO₃H* + ½ H₂", "notation": "* marks what is on the face, and a negative energy is downhill from the clean face and the gas. A tilt is from the face's normal, and the thickness runs from the clean face's highest atom to each molecule's highest, both other than H, and is averaged over the cell's molecules. The change of work function is that of the vacuum level over the face, against that under the slab.", "layers": [{"molecules_per_nm²": 4.72, "area_per_molecule_Å²": 21.2, "molecules_in_the_cell": 2, "k_points": "5×9", "energy_of_the_equation_per_molecule_eV": {"rev-vdW-DF2": -3.21, "r²SCAN+rVV10": -3.46, "optB88-vdW": -3.43, "BEEF-vdW": -2.54}, "energy_per_area_in_rev-vdW-DF2_eV_per_nm²": -15.2, "change_of_work_function_eV": {"rev-vdW-DF2": -3.1, "r²SCAN+rVV10": -3.26, "optB88-vdW": -3.06, "BEEF-vdW": -3.0}, "work_function_of_the_clean_slab_eV": {"rev-vdW-DF2": 5.06, "r²SCAN+rVV10": 5.02, "optB88-vdW": 5.05, "BEEF-vdW": 5.05}, "tilt_of_each_tail_degrees": [5, 4], "thickness_Å": 7.3, "each_molecule's_bonds_to_the_face_Å": ["O–W 2.18, O–W 2.22, O–W 2.41", "O–W 2.17, O–W 2.22, O–W 2.39"], "packings_relaxed_with_the_potential": 474, "DFT's_other_packings_above_it_eV_per_molecule": [0.05, 0.1]}, {"molecules_per_nm²": 4.04, "area_per_molecule_Å²": 24.7, "molecules_in_the_cell": 2, "k_points": "6×7", "energy_of_the_equation_per_molecule_eV": {"rev-vdW-DF2": -3.22, "r²SCAN+rVV10": -3.52, "optB88-vdW": -3.22, "BEEF-vdW": -2.19}, "energy_per_area_in_rev-vdW-DF2_eV_per_nm²": -13.0, "change_of_work_function_eV": {"rev-vdW-DF2": -0.54, "r²SCAN+rVV10": -0.63, "optB88-vdW": -0.48, "BEEF-vdW": -0.43}, "work_function_of_the_clean_slab_eV": {"rev-vdW-DF2": 5.07, "r²SCAN+rVV10": 5.01, "optB88-vdW": 5.06, "BEEF-vdW": 5.05}, "tilt_of_each_tail_degrees": [89, 51], "thickness_Å": 5.4, "each_molecule's_bonds_to_the_face_Å": ["O–W 2.01, O–W 2.17, C–W 2.17, C–W 2.19, C–W 2.38, C–W 2.41, C–W 2.46, C–W 2.48, C–W 2.52, C–W 2.53, C–W 2.55, C–W 2.57", "O–W 2.24"], "packings_relaxed_with_the_potential": 472, "DFT's_other_packings_above_it_eV_per_molecule": [0.18], "doubts": ["Some of these results are doubtful; see the notes after them."], "notes_on_the_results": {"doubts": ["A ring has leant over, and binds the metal through its own carbons, so its values are unlike an upright layer's, which in BEEF-vdW is often the lower.", "A proton has passed between the cell's heads, which hold 0 and 2 acidic H, so the equation gives only their average form."]}}, {"molecules_per_nm²": 3.54, "area_per_molecule_Å²": 28.3, "molecules_in_the_cell": 2, "k_points": "5×6", "energy_of_the_equation_per_molecule_eV": {"rev-vdW-DF2": -3.64, "r²SCAN+rVV10": -3.9, "optB88-vdW": -3.65, "BEEF-vdW": -2.65}, "energy_per_area_in_rev-vdW-DF2_eV_per_nm²": -12.9, "change_of_work_function_eV": {"rev-vdW-DF2": -0.31, "r²SCAN+rVV10": -0.38, "optB88-vdW": -0.25, "BEEF-vdW": -0.18}, "work_function_of_the_clean_slab_eV": {"rev-vdW-DF2": 5.07, "r²SCAN+rVV10": 5.02, "optB88-vdW": 5.07, "BEEF-vdW": 5.07}, "tilt_of_each_tail_degrees": [89, 67], "thickness_Å": 5.0, "each_molecule's_bonds_to_the_face_Å": ["O–W 2.05, C–W 2.17, C–W 2.18, O–W 2.19, C–W 2.23, C–W 2.40, C–W 2.46, C–W 2.48, C–W 2.55, C–W 2.61, C–W 2.64, C–W 2.67, C–W 2.76", "O–W 2.04"], "packings_relaxed_with_the_potential": 393, "doubts": ["Some of these results are doubtful; see the notes after them."], "notes_on_the_results": {"doubts": ["A ring has leant over, and binds the metal through its own carbons, so its values are unlike an upright layer's, which in BEEF-vdW is often the lower."]}}], "between_the_densities": {"molecules_per_nm²_with_the_lowest_energy_per_molecule": {"rev-vdW-DF2": 3.54, "r²SCAN+rVV10": 3.54, "optB88-vdW": 3.54, "BEEF-vdW": 3.54}, "one_density_is_within_0.05_eV_of_the_lowest_in_every_method": true, "energy_of_each_added_molecule_eV": {"from 3.54 to 4.04 per nm²": {"rev-vdW-DF2": -0.3, "r²SCAN+rVV10": -0.8, "optB88-vdW": -0.2, "BEEF-vdW": 1.0}, "from 4.04 to 4.72 per nm²": {"rev-vdW-DF2": -3.1, "r²SCAN+rVV10": -3.1, "optB88-vdW": -4.7, "BEEF-vdW": -4.6}}, "note": "An added molecule's energy is a small difference between two layers, which magnifies their errors several times."}, "structure_of_one_layer": {"molecules_per_nm²": 4.72, "cell_Å": [[5.476, 7.744, 0.0], [-3.65, 2.581, 0.0], [0.0, 0.0, 36.0]], "atoms_Å": ["W 0.91 1.29 1.00 held", "W 1.83 2.58 3.24 held", "W -0.91 6.45 5.49", "W -0.00 7.74 7.72", "W 0.00 3.87 1.00 held", "W 0.91 5.16 3.24 held", "W 1.83 6.46 5.48", "W 2.74 7.75 7.67", "W 2.74 3.87 1.00 held", "W 3.65 5.16 3.24 held", "W 0.91 9.03 5.47", "W -3.66 2.58 7.67", "W 1.83 6.45 1.00 held", "W 2.74 7.74 3.24 held", "W -1.82 1.29 5.49", "W -0.92 2.57 7.73", "W 4.56 6.45 1.00 held", "W 0.00 0.00 3.24 held", "W -2.74 3.87 5.49", "W -1.83 5.17 7.67", "W -1.83 1.29 1.00 held", "W -0.91 2.58 3.24 held", "W -0.00 3.87 5.48", "W 0.90 5.16 7.67", "O 1.82 10.19 9.89", "P 3.12 9.57 10.41", "O 4.39 10.24 9.90", "O 3.02 7.99 10.05", "C 3.13 9.66 12.20", "C 3.03 10.93 12.80", "C 3.06 11.04 14.19", "C 3.19 9.90 14.98", "C 3.29 8.64 14.39", "C 3.25 8.52 13.00", "H 3.96 7.57 10.12", "H 2.92 11.82 12.17", "H 2.98 12.03 14.64", "H 3.22 10.00 16.07", "H 3.40 7.75 15.01", "H 3.32 7.53 12.55", "O 0.91 5.03 9.89", "P 2.22 4.42 10.40", "O 3.50 5.07 9.88", "O 2.09 2.84 10.03", "C 2.25 4.51 12.19", "C 1.08 4.24 12.92", "C 1.09 4.34 14.31", "C 2.27 4.70 14.98", "C 3.44 4.95 14.25", "C 3.43 4.86 12.86", "H 3.02 2.41 10.13", "H 0.16 3.97 12.40", "H 0.17 4.16 14.87", "H 2.28 4.78 16.07", "H 4.36 5.22 14.76", "H 4.34 5.05 12.28"]}, "run_times": ["rev-vdW-DF2 relaxation of a molecule in VASP, with the learned potential PET-MAD-S choosing the steps, 2 runs (17 atoms): 363 to 450 s each on 32 vCPUs (AMD EPYC, Intel Xeon).", "single points of a molecule in VASP, in rev-vdW-DF2, optB88-vdW, BEEF-vdW (17 atoms): 207 s on 32 vCPUs (Intel Xeon).", "single points of a molecule in VASP, in r²SCAN+rVV10 (17 atoms): 248 s on 32 vCPUs (AMD EPYC).", "rev-vdW-DF2 relaxation of a molecule in VASP, with the learned potential PET-MAD-S choosing the steps (2 atoms): 160 s on 8 vCPUs (AMD EPYC).", "single points of a molecule in VASP, in rev-vdW-DF2, optB88-vdW, BEEF-vdW (2 atoms): 206 s on 8 vCPUs (AMD EPYC).", "single points of a molecule in VASP, in r²SCAN+rVV10 (2 atoms): 183 s on 8 vCPUs (AMD EPYC).", "search over packings with the learned potential PET-MAD-S and D3, 17 runs (48 to 64 atoms): 191 to 639 s each on 32 vCPUs (AMD EPYC, Intel Xeon).", "rev-vdW-DF2 relaxation in VASP, with the learned potential PET-MAD-S choosing the steps, 8 runs (56 to 64 atoms): 976 to 2,385 s each on 32 vCPUs (AMD EPYC, Intel Xeon).", "rev-vdW-DF2 relaxation in VASP, with the learned potential PET-MAD-S choosing the steps, 16 runs (16 to 32 atoms): 989 to 3,981 s each on 16 vCPUs (AMD EPYC, Intel Xeon).", "single points in VASP, in rev-vdW-DF2, optB88-vdW, BEEF-vdW, 7 runs (56 to 64 atoms): 2,236 to 3,654 s each on 32 vCPUs (AMD EPYC, Intel Xeon).", "single points in VASP, in rev-vdW-DF2, optB88-vdW, BEEF-vdW, 7 runs (24 to 32 atoms): 1,745 to 4,806 s each on 16 vCPUs (AMD EPYC, Intel Xeon).", "single points in VASP, in r²SCAN+rVV10, 6 runs (24 to 64 atoms): 4,385 to 8,778 s each on 32 vCPUs (AMD EPYC, Intel Xeon).", "single points in VASP, in rev-vdW-DF2, with spin, 3 runs (56 to 64 atoms): 666 to 1,277 s each on 32 vCPUs (AMD EPYC, Intel Xeon).", "search over packings with the learned potential PET-MAD-S and D3, 7 runs (28 to 32 atoms): 131 to 453 s each on 16 vCPUs (AMD EPYC, Intel Xeon)."]}